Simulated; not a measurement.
{"series": "Selective deposition: Ru(EtCp)₂ [bis(ethylcyclopentadienyl)ruthenium] on a layer of SiMe₂Cl₂ [dichlorodimethylsilane] on each surface", "what_changes": "the surface", "about": "These values are gathered from the members' own records, and the series may have further members that aren't given here. A pair of members is compared in the methods that have both. The methods disagree on it if two put it in opposite orders, each by more than any stated margin, and it's otherwise too close to tell if one is within that margin. Signs are counted likewise. A percentage is null where the mean size is within the margin. Agreement between methods doesn't show that they're right.", "quantities": [{"quantity": "the whole precursor's adsorption energy on the full layer, in eV", "methods_and_checks": ["Plane-wave PAW DFT on slabs in the DFT code. Learned potentials proposed the structures, r²SCAN+rVV10 converged them, and any other method is a single point on those. Energies have no zero-point terms. Each member has the fastest of its searched reactions, by transition-state theory at 250 °C and 10 Pa, so the sort can change along the series. A product can fall back until its by-product leaves, or until a further step uses it up, which is assumed to take a second. An H atom that splits off an arriving molecule on a metal is assumed not to return. The layer is one packing in a small periodic cell, on an ideal slab, and a missing molecule repeats in every cell. A real layer has a range of gaps, and boundaries and dirt, and can spread aside to make room. A co-reactant can also change it, as by hydrolysing a silane's remaining ligands. So these numbers don't say whether a real film grows. No barrier in a layer has been checked against a measurement. Forty cases on layers were searched again, from another seed and with twice the effort. In r²SCAN+rVV10, 76 bound states moved by 0.06 eV on average (5% of the binding), and three were lower by 0.2 to 0.9 eV. 126 reactions' tops moved by 0.15 eV (13% of their mean distance from the gas's level): 12 were lower by 0.2 to 1.3 eV, and 14 higher by 0.2 to 1.0. So the fastest rate at 250 °C moved over a hundredfold on 17 of 75 faces. Both searches share their potentials and their rules for sites, and can miss the same path. These are calculated steps on ideal slabs, and no forecast of whether or where a film grows, even where the methods agree. A rule that we built on such steps called 22 of 50 published cases of selective deposition rightly (44%), where always saying “no selectivity” gets 25."], "members": [{"member": "amorphous SiO₂ with 4.1 OH per nm²", "r²SCAN+rVV10": -0.62, "rev-vdW-DF2": -0.56, "optB88-vdW": -0.84, "HSE06-D3(BJ)": -0.68, "ωB97M-V": -0.73}, {"member": "amorphous Si₃N₄ with 4.3 NH₂ and 4.3 NH per nm²", "r²SCAN+rVV10": -0.82, "rev-vdW-DF2": -0.76, "optB88-vdW": -1.1, "HSE06-D3(BJ)": -0.89, "ωB97M-V": -0.95}, {"member": "bare Ru(0001)", "note": "No sound bound state of the whole precursor was found."}, {"member": "bare TiN(100)", "r²SCAN+rVV10": -1.02, "rev-vdW-DF2": -0.83, "optB88-vdW": -1.16}], "agreement": {"margin": 0.1, "all methods": {"on_each_member's_sign": {"agree": 3, "disagree": 0}, "on_each_pair's_order": {"agree": 2, "disagree": 0, "too_close_to_tell": 1}}, "rev-vdW-DF2 against r²SCAN+rVV10": {"on_each_member's_sign": {"agree": 3, "disagree": 0}, "on_each_pair's_order": {"agree": 2, "disagree": 0, "too_close_to_tell": 1}, "mean_difference": 0.103, "mean_absolute_difference_as_percent_of_the_mean_size": 12.6, "mean_absolute_difference_in_changes_between_members_as_percent_of_their_mean_size": 32.5}, "optB88-vdW against r²SCAN+rVV10": {"on_each_member's_sign": {"agree": 3, "disagree": 0}, "on_each_pair's_order": {"agree": 2, "disagree": 0, "too_close_to_tell": 1}, "mean_difference": -0.213, "mean_absolute_difference_as_percent_of_the_mean_size": 26.0, "mean_absolute_difference_in_changes_between_members_as_percent_of_their_mean_size": 35.0}, "HSE06-D3(BJ) against r²SCAN+rVV10": {"on_each_member's_sign": {"agree": 2, "disagree": 0}, "on_each_pair's_order": {"agree": 1, "disagree": 0}, "mean_difference": -0.065, "mean_absolute_difference_as_percent_of_the_mean_size": 9.0, "mean_absolute_difference_in_changes_between_members_as_percent_of_their_mean_size": 5.0}, "ωB97M-V against r²SCAN+rVV10": {"on_each_member's_sign": {"agree": 2, "disagree": 0}, "on_each_pair's_order": {"agree": 1, "disagree": 0}, "mean_difference": -0.12, "mean_absolute_difference_as_percent_of_the_mean_size": 16.7, "mean_absolute_difference_in_changes_between_members_as_percent_of_their_mean_size": 10.0}}}, {"quantity": "the energy of the fastest reaction's top on the full layer, from the reactants, in eV", "methods_and_checks": ["Plane-wave PAW DFT on slabs in the DFT code. Learned potentials proposed the structures, r²SCAN+rVV10 converged them, and any other method is a single point on those. Energies have no zero-point terms. Each member has the fastest of its searched reactions, by transition-state theory at 250 °C and 10 Pa, so the sort can change along the series. A product can fall back until its by-product leaves, or until a further step uses it up, which is assumed to take a second. An H atom that splits off an arriving molecule on a metal is assumed not to return. The layer is one packing in a small periodic cell, on an ideal slab, and a missing molecule repeats in every cell. A real layer has a range of gaps, and boundaries and dirt, and can spread aside to make room. A co-reactant can also change it, as by hydrolysing a silane's remaining ligands. So these numbers don't say whether a real film grows. No barrier in a layer has been checked against a measurement. Forty cases on layers were searched again, from another seed and with twice the effort. In r²SCAN+rVV10, 76 bound states moved by 0.06 eV on average (5% of the binding), and three were lower by 0.2 to 0.9 eV. 126 reactions' tops moved by 0.15 eV (13% of their mean distance from the gas's level): 12 were lower by 0.2 to 1.3 eV, and 14 higher by 0.2 to 1.0. So the fastest rate at 250 °C moved over a hundredfold on 17 of 75 faces. Both searches share their potentials and their rules for sites, and can miss the same path. These are calculated steps on ideal slabs, and no forecast of whether or where a film grows, even where the methods agree. A rule that we built on such steps called 22 of 50 published cases of selective deposition rightly (44%), where always saying “no selectivity” gets 25."], "members": [{"member": "amorphous SiO₂ with 4.1 OH per nm²", "note": "O–H* + Ru(EtCp)₂ → O–Ru(EtCp)* + EtCpH.", "r²SCAN+rVV10": 1.64, "rev-vdW-DF2": 1.69, "optB88-vdW": 1.25, "HSE06-D3(BJ)": 1.86, "ωB97M-V": 1.69}, {"member": "amorphous Si₃N₄ with 4.3 NH₂ and 4.3 NH per nm²", "note": "N–H* + Ru(EtCp)₂ → N–Ru(EtCp)* + EtCpH.", "r²SCAN+rVV10": 3.41, "rev-vdW-DF2": 3.41, "optB88-vdW": 3.01, "HSE06-D3(BJ)": 3.53, "ωB97M-V": 3.62}, {"member": "bare TiN(100)", "note": "[Cl]* + Ru(EtCp)₂ → EtCp* + [Cl]Ru(EtCp), where the inhibitor's group is in square brackets. It rises to its products."}], "agreement": {"margin": 0.1, "all methods": {"on_each_member's_sign": {"agree": 2, "disagree": 0}, "on_each_pair's_order": {"agree": 1, "disagree": 0}}, "rev-vdW-DF2 against r²SCAN+rVV10": {"on_each_member's_sign": {"agree": 2, "disagree": 0}, "on_each_pair's_order": {"agree": 1, "disagree": 0}, "mean_difference": 0.025, "mean_absolute_difference_as_percent_of_the_mean_size": 1.0, "mean_absolute_difference_in_changes_between_members_as_percent_of_their_mean_size": 2.8}, "optB88-vdW against r²SCAN+rVV10": {"on_each_member's_sign": {"agree": 2, "disagree": 0}, "on_each_pair's_order": {"agree": 1, "disagree": 0}, "mean_difference": -0.395, "mean_absolute_difference_as_percent_of_the_mean_size": 15.6, "mean_absolute_difference_in_changes_between_members_as_percent_of_their_mean_size": 0.6}, "HSE06-D3(BJ) against r²SCAN+rVV10": {"on_each_member's_sign": {"agree": 2, "disagree": 0}, "on_each_pair's_order": {"agree": 1, "disagree": 0}, "mean_difference": 0.17, "mean_absolute_difference_as_percent_of_the_mean_size": 6.7, "mean_absolute_difference_in_changes_between_members_as_percent_of_their_mean_size": 5.6}, "ωB97M-V against r²SCAN+rVV10": {"on_each_member's_sign": {"agree": 2, "disagree": 0}, "on_each_pair's_order": {"agree": 1, "disagree": 0}, "mean_difference": 0.13, "mean_absolute_difference_as_percent_of_the_mean_size": 5.1, "mean_absolute_difference_in_changes_between_members_as_percent_of_their_mean_size": 9.0}}}, {"quantity": "the whole precursor's adsorption energy on the layer with one molecule missing, in eV", "methods_and_checks": ["Plane-wave PAW DFT on slabs in the DFT code. Learned potentials proposed the structures, r²SCAN+rVV10 converged them, and any other method is a single point on those. Energies have no zero-point terms. Each member has the fastest of its searched reactions, by transition-state theory at 250 °C and 10 Pa, so the sort can change along the series. A product can fall back until its by-product leaves, or until a further step uses it up, which is assumed to take a second. An H atom that splits off an arriving molecule on a metal is assumed not to return. The layer is one packing in a small periodic cell, on an ideal slab, and a missing molecule repeats in every cell. A real layer has a range of gaps, and boundaries and dirt, and can spread aside to make room. A co-reactant can also change it, as by hydrolysing a silane's remaining ligands. So these numbers don't say whether a real film grows. No barrier in a layer has been checked against a measurement. Forty cases on layers were searched again, from another seed and with twice the effort. In r²SCAN+rVV10, 76 bound states moved by 0.06 eV on average (5% of the binding), and three were lower by 0.2 to 0.9 eV. 126 reactions' tops moved by 0.15 eV (13% of their mean distance from the gas's level): 12 were lower by 0.2 to 1.3 eV, and 14 higher by 0.2 to 1.0. So the fastest rate at 250 °C moved over a hundredfold on 17 of 75 faces. Both searches share their potentials and their rules for sites, and can miss the same path. These are calculated steps on ideal slabs, and no forecast of whether or where a film grows, even where the methods agree. A rule that we built on such steps called 22 of 50 published cases of selective deposition rightly (44%), where always saying “no selectivity” gets 25."], "members": [{"member": "amorphous SiO₂ with 4.1 OH per nm²", "r²SCAN+rVV10": -0.84, "rev-vdW-DF2": -0.75, "optB88-vdW": -1.15, "HSE06-D3(BJ)": -0.94, "ωB97M-V": -0.99}, {"member": "amorphous Si₃N₄ with 4.3 NH₂ and 4.3 NH per nm²", "r²SCAN+rVV10": -0.93, "rev-vdW-DF2": -0.82, "optB88-vdW": -1.14, "HSE06-D3(BJ)": -1.01, "ωB97M-V": -1.08}, {"member": "bare Ru(0001)", "note": "No sound bound state of the whole precursor was found."}, {"member": "bare TiN(100)", "r²SCAN+rVV10": -1.4, "rev-vdW-DF2": -1.2, "optB88-vdW": -1.5}], "agreement": {"margin": 0.1, "all methods": {"on_each_member's_sign": {"agree": 3, "disagree": 0}, "on_each_pair's_order": {"agree": 2, "disagree": 0, "too_close_to_tell": 1}}, "rev-vdW-DF2 against r²SCAN+rVV10": {"on_each_member's_sign": {"agree": 3, "disagree": 0}, "on_each_pair's_order": {"agree": 2, "disagree": 0, "too_close_to_tell": 1}, "mean_difference": 0.133, "mean_absolute_difference_as_percent_of_the_mean_size": 12.6, "mean_absolute_difference_in_changes_between_members_as_percent_of_their_mean_size": 19.6}, "optB88-vdW against r²SCAN+rVV10": {"on_each_member's_sign": {"agree": 3, "disagree": 0}, "on_each_pair's_order": {"agree": 2, "disagree": 0, "too_close_to_tell": 1}, "mean_difference": -0.207, "mean_absolute_difference_as_percent_of_the_mean_size": 19.6, "mean_absolute_difference_in_changes_between_members_as_percent_of_their_mean_size": 37.5}, "HSE06-D3(BJ) against r²SCAN+rVV10": {"on_each_member's_sign": {"agree": 2, "disagree": 0}, "on_each_pair's_order": {"agree": 0, "disagree": 0, "too_close_to_tell": 1}, "mean_difference": -0.09, "mean_absolute_difference_as_percent_of_the_mean_size": 10.2, "mean_absolute_difference_in_changes_between_members_as_percent_of_their_mean_size": null}, "ωB97M-V against r²SCAN+rVV10": {"on_each_member's_sign": {"agree": 2, "disagree": 0}, "on_each_pair's_order": {"agree": 0, "disagree": 0, "too_close_to_tell": 1}, "mean_difference": -0.15, "mean_absolute_difference_as_percent_of_the_mean_size": 16.9, "mean_absolute_difference_in_changes_between_members_as_percent_of_their_mean_size": null}}}, {"quantity": "the energy of the fastest reaction's top on the layer with one molecule missing, from the reactants, in eV", "methods_and_checks": ["Plane-wave PAW DFT on slabs in the DFT code. Learned potentials proposed the structures, r²SCAN+rVV10 converged them, and any other method is a single point on those. Energies have no zero-point terms. Each member has the fastest of its searched reactions, by transition-state theory at 250 °C and 10 Pa, so the sort can change along the series. A product can fall back until its by-product leaves, or until a further step uses it up, which is assumed to take a second. An H atom that splits off an arriving molecule on a metal is assumed not to return. The layer is one packing in a small periodic cell, on an ideal slab, and a missing molecule repeats in every cell. A real layer has a range of gaps, and boundaries and dirt, and can spread aside to make room. A co-reactant can also change it, as by hydrolysing a silane's remaining ligands. So these numbers don't say whether a real film grows. No barrier in a layer has been checked against a measurement. Forty cases on layers were searched again, from another seed and with twice the effort. In r²SCAN+rVV10, 76 bound states moved by 0.06 eV on average (5% of the binding), and three were lower by 0.2 to 0.9 eV. 126 reactions' tops moved by 0.15 eV (13% of their mean distance from the gas's level): 12 were lower by 0.2 to 1.3 eV, and 14 higher by 0.2 to 1.0. So the fastest rate at 250 °C moved over a hundredfold on 17 of 75 faces. Both searches share their potentials and their rules for sites, and can miss the same path. These are calculated steps on ideal slabs, and no forecast of whether or where a film grows, even where the methods agree. A rule that we built on such steps called 22 of 50 published cases of selective deposition rightly (44%), where always saying “no selectivity” gets 25."], "members": [{"member": "amorphous SiO₂ with 4.1 OH per nm²", "note": "O–H* + Ru(EtCp)₂ → O–Ru(EtCp)* + EtCpH.", "r²SCAN+rVV10": 1.63, "rev-vdW-DF2": 1.66, "optB88-vdW": 1.23, "HSE06-D3(BJ)": 1.81, "ωB97M-V": 1.76}, {"member": "amorphous Si₃N₄ with 4.3 NH₂ and 4.3 NH per nm²", "note": "N–H* + Ru(EtCp)₂ → N–Ru(EtCp)* + EtCpH.", "r²SCAN+rVV10": 1.9, "rev-vdW-DF2": 1.9, "optB88-vdW": 1.53, "HSE06-D3(BJ)": 2.02, "ωB97M-V": 2.2}, {"member": "bare TiN(100)", "note": "Ru(EtCp)₂ → C₁₄H₁₇Ru* + H*, by C–H scission, with the H going to the face's N. Its top is a constrained structure, and no saddle. ", "r²SCAN+rVV10": -0.25, "rev-vdW-DF2": -0.01, "optB88-vdW": -0.3}], "agreement": {"margin": 0.1, "all methods": {"on_each_member's_sign": {"agree": 2, "disagree": 0, "too_close_to_tell": 1}, "on_each_pair's_order": {"agree": 3, "disagree": 0}}, "rev-vdW-DF2 against r²SCAN+rVV10": {"on_each_member's_sign": {"agree": 2, "disagree": 0, "too_close_to_tell": 1}, "on_each_pair's_order": {"agree": 3, "disagree": 0}, "mean_difference": 0.09, "mean_absolute_difference_as_percent_of_the_mean_size": 7.1, "mean_absolute_difference_in_changes_between_members_as_percent_of_their_mean_size": 11.2}, "optB88-vdW against r²SCAN+rVV10": {"on_each_member's_sign": {"agree": 3, "disagree": 0}, "on_each_pair's_order": {"agree": 3, "disagree": 0}, "mean_difference": -0.273, "mean_absolute_difference_as_percent_of_the_mean_size": 21.7, "mean_absolute_difference_in_changes_between_members_as_percent_of_their_mean_size": 16.3}, "HSE06-D3(BJ) against r²SCAN+rVV10": {"on_each_member's_sign": {"agree": 2, "disagree": 0}, "on_each_pair's_order": {"agree": 1, "disagree": 0}, "mean_difference": 0.15, "mean_absolute_difference_as_percent_of_the_mean_size": 8.5, "mean_absolute_difference_in_changes_between_members_as_percent_of_their_mean_size": 22.2}, "ωB97M-V against r²SCAN+rVV10": {"on_each_member's_sign": {"agree": 2, "disagree": 0}, "on_each_pair's_order": {"agree": 1, "disagree": 0}, "mean_difference": 0.215, "mean_absolute_difference_as_percent_of_the_mean_size": 12.2, "mean_absolute_difference_in_changes_between_members_as_percent_of_their_mean_size": 63.0}}}]}